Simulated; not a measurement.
{"material": "P6₃mc ZnS(10-10) [4H polytype] on I4mm BaSrTi₂O₆(110) [perovskite (100)]", "family": "junctions of semiconductors and insulators", "design": {"substrate": "BaSrTi2O6", "film": "ZnS P6_3mc", "fit": 1}, "method": "One abrupt interface between two stoichiometric slabs in vacuum, at 0 K, with the film strained to the substrate. Indices are on the axes of each space group's standard setting. Each crystal was relaxed beforehand in r²SCAN+rVV10 in VASP. The learned potential PET-MAD ranked its faces and endings, and with D3 chose the arrangement, and but for magnetic metals and some other magnets set the film's thinning and inner displacements and each slab's far face, which DFT holds as they are. r²SCAN+rVV10 in our DFT code (PAW, 480 eV, dipole correction) relaxed up to 6 Å on each side of the interface, and the same atoms of each slab alone, for up to three pairs of endings. The values are those of the pair with the highest work of separation less the cost of its two cuts, which is the potential's less what the bare slabs gain in DFT. Band edges are those of the unstrained bulk crystals in HSE06, plus any spin–orbit shift from r²SCAN in VASP, lined up by the atoms' potentials in each slab's middle, and followed to the interface along any field there.", "check_against_measurements": {"summary": "The valence offsets were compared with published measurements on 103 pairs, whatever face was measured, and the conduction offsets on 40, many of them derived from measured gaps. They were 0.91 and 0.93 eV off (root mean square). Half of the valence offsets were within 0.38 eV, but 19 missed by over 1 eV, and the worst by 3.9 eV. Sorted afterwards, those with a face that is said to be made neutral by a partly filled plane, or with a warning of a field, did no better than predicting no change, and those with a gap of over 6 eV were about 1.2 eV off. The work and the dipole are unchecked. About a fifth of the library was added after this comparison: most of its magnets, ordered alloys and semimetals, every crystal of over 24 atoms, and those with Pr, Nd or a noble gas.", "properties": {"valence offset": {"bar": "missed, with a mean error in a change of 0.92 eV, against a bar of 0.35 and 1.76 for predicting no change", "least_change_taken_as_resolved": "0.95 eV"}, "conduction offset": {"bar": "missed, with a mean error in a change of 0.70 eV, against a bar of 0.35 and 1.42 for predicting no change", "least_change_taken_as_resolved": "0.95 eV"}}}, "known_limit": "Our DFT code often warns that a k-mesh, which is shifted off Γ, lacks the crystal's symmetry. For 107 bulk crystals with that warning, the HSE06 gaps were within 0.1 eV of VASP's. Its effect on the slabs is untested.", "warnings": ["BaSrTi₂O₆ is a small ordered cell, which stands for a crystal whose mixed atoms are usually disordered. Its gap and band edges may differ from a random one's by a few tenths of an eV.", "Nothing tests how far the two crystals would react in time, or whether this interface could be grown. Other faces, endings or oxygen contents can give very different values."], "substrate": {"formula": "BaSrTi2O6", "space_group": "I4mm", "lattice_lengths_A": [5.577, 5.577, 7.928], "face": "(110)", "cells_in_the_ending": 1, "outer_planes_before_relaxing": "BaSrO₂, Ti₂O₄ at 2.0 Å", "on_the_relaxed_bare_face": "each element's outermost atom lies at a depth of 0.0 Å for Ba, 0.0 Å for O, 0.3 Å for Sr and 1.9 Å for Ti", "hse06_gap_eV": 3.31, "r2scan_rvv10_gap_without_spin_orbit_coupling_eV": 2.23, "spin_orbit_coupling_included": true, "bare_ionisation_energy_eV": 4.18, "bare_electron_affinity_eV": 0.87}, "film": {"formula": "ZnS", "space_group": "P6_3mc", "lattice_lengths_A": [3.796, 3.796, 12.425], "face": "(10-10)", "cells_in_the_ending": 1, "outer_planes_before_relaxing": "ZnS, Zn₂S₂ at 1.1 Å, ZnS at 2.2 Å", "on_the_relaxed_bare_face": "each element's outermost atom lies at a depth of 0.0 Å for S and 0.7 Å for Zn", "note": "The lattice lengths are the unstrained crystal's, and the bare levels the strained film's.", "hse06_gap_eV": 3.44, "r2scan_rvv10_gap_without_spin_orbit_coupling_eV": 2.73, "spin_orbit_coupling_included": true, "bare_ionisation_energy_eV": 6.77, "bare_electron_affinity_eV": 3.32}, "fit": "2 cells of ZnS(10-10) on 3 of BaSrTi₂O₆(110), with [1-210] along [1-10], in 93.8 Å² and 246 atoms; the film is strained by +3.9% and −4.3% in the plane and −0.1% along its normal", "values": {"valence_offset_eV": -0.43, "conduction_offset_eV": -0.29, "work_of_separation_J_per_m2": 0.87, "shortest_distance_across_A": 1.9, "interface_dipole_eV": 2.16, "alignment": "staggered (type II), with the lower conduction edge in ZnS and the higher valence edge in BaSrTi₂O₆"}, "standard_errors": {"work_of_separation_J_per_m2": 0.02, "valence_offset_eV": 1.0, "conduction_offset_eV": 1.0, "interface_dipole_eV": 0.56, "shortest_distance_across_A": 0.06}, "definitions": {"valence_offset_eV": "The film's valence edge less the substrate's.", "conduction_offset_eV": "The film's conduction edge less the substrate's.", "work_of_separation_J_per_m2": "The energy to part the interface into two relaxed slabs, with the film still strained.", "shortest_distance_across_A": "The shortest distance between an atom of the substrate and one of the film.", "interface_dipole_eV": "How far joining raises the film's levels against the substrate's, from where a common vacuum level puts them.", "standard_errors": "Rough allowances for tied endings, a field in a slab, charge in r²SCAN's bands or a semimetal's gap on the k-mesh. They aren't statistical, and leave out the method's own error."}, "search": ["the learned potential PET-MAD, with D3's dispersion, relaxed 32 placings of 2 pairs of endings, and has a work of separation of 0.94 J/m² for this one", "BaSrTi₂O₆ ends, before relaxing and in one cell of its face, in BaSrO₂, Ti₂O₄ at 2.0 Å", "ZnS ends, before relaxing and in one cell of its face, in ZnS, Zn₂S₂ at 1.1 Å, ZnS at 2.2 Å", "BaSrTi₂O₆'s indices are on its ordered cell's axes, and its (110) is the (100) face of its parent perovskite", "this ZnS is the 4H polytype, with four planes of anions to a repeat"], "other_endings": ["in the same DFT with BaSrTi₂O₆ ending in Ti₂O₄, BaSrO₂ at 2.0 Å, which ranks 0.03 J/m² behind: valence offset +1.58 eV, conduction offset +1.72 eV, dipole +1.04 eV and work of separation 0.84 J/m², with a bare ionisation energy of 7.30 eV for BaSrTi₂O₆ and Zn–O nearest across (its joined cell's furthest atom, of S, moved 0.60 Å)", "another pair of endings ties with the first, in this ranking or in the potential's alone, so its values could have come first"], "bonding": "shortest distance across 1.90 Å (Zn–O, the film's atom first); contacts within 1.17 times their covalent radii and 0.7 Å of both atoms' shortest: Zn–O 2.1 per nm² at 1.90 Å, S–Ba 4.3 per nm² at 3.23–3.40 Å, S–Sr 3.2 per nm² at 3.31–3.36 Å, Zn–Ba 1.1 per nm² at 3.55 Å", "structure": {"cell_A": [[5.563, 5.591, 0.0], [-11.212, 5.591, 0.0], [0.0, 0.0, 51.84]], "symbols": "O Ti Ti O O O Ba Sr O O O Ti Ti O O O Ba Sr O O O Ti Ti O O O Ba Sr O O O Ti Ti O O O Ba Sr O O O Ti Ti O O O Ba Sr O O O Ti Ti O O O Ba Sr O O O Ti Ti O O O Ba Sr O O O Ti Ti O O O Ba Sr O O O Ti Ti O O O Ba Sr O O O Ti Ti O O O Ba Sr O O O Ti Ti O O O Ba Sr O O O Ti Ti O O O Ba Sr O O O Ti Ti O O O Ba Sr O O O Ti Ti O O O Ba Sr O O O Ti Ti O O O Ba Sr O O Zn S Zn Zn S S Zn S Zn S Zn Zn S S Zn S Zn S Zn Zn S S Zn S Zn S Zn Zn S S Zn S Zn S Zn Zn S S Zn S Zn S Zn Zn S S Zn S Zn S Zn Zn S S Zn S Zn S Zn Zn S S Zn S Zn S Zn Zn S S Zn S Zn S Zn Zn S S Zn S Zn S Zn Zn S S Zn S Zn S Zn Zn S S Zn S", "substrate_atoms": 150, "positions_from_the_learned_potential_A": [[-4.35, 9.8, 6.6], [-8.35, 5.62, 6.72], [-5.56, 8.42, 6.72], [-7.15, 4.24, 6.62], [-4.34, 7.07, 6.61], [-1.57, 7.03, 6.61], [-0.04, 5.62, 8.52], [-2.82, 8.42, 8.44], [-5.68, 2.84, 8.58], [-2.89, 5.63, 8.58], [-1.52, 7.03, 10.54], [-5.59, 8.4, 10.57], [-8.37, 5.61, 10.57], [-4.32, 7.04, 10.56], [-7.09, 4.26, 10.55], [-4.33, 9.82, 10.56], [-2.86, 8.41, 12.52], [-0.04, 5.6, 12.52], [-2.88, 5.64, 12.52], [-5.66, 2.85, 12.52], [-4.3, 9.84, 14.48], [-8.41, 5.59, 14.49], [-5.63, 8.39, 14.49], [-7.07, 4.25, 14.49], [-4.29, 7.05, 14.49], [-1.49, 7.04, 14.49], [-0.05, 5.62, 16.46], [-2.85, 8.39, 16.46], [-5.66, 2.84, 16.46], [-2.87, 5.65, 16.46], [-1.49, 7.04, 18.43], [-5.63, 8.39, 18.43], [-8.41, 5.59, 18.43], [-4.29, 7.05, 18.43], [-7.07, 4.25, 18.43], [-4.3, 9.84, 18.44], [-2.86, 8.41, 20.37], [-0.1, 5.66, 20.4], [-2.85, 5.62, 20.35], [-5.64, 2.82, 20.35], [-4.3, 9.84, 22.31], [-8.4, 5.59, 22.41], [-5.62, 8.38, 22.42], [-7.02, 4.24, 22.28], [-4.28, 7.0, 22.29], [-1.49, 7.04, 22.37], [-0.13, 5.69, 24.31], [-2.88, 8.45, 24.21], [-5.68, 2.86, 24.29], [-2.88, 5.65, 24.29], [1.27, 4.21, 6.6], [2.83, 5.62, 6.72], [0.06, 2.83, 6.72], [4.03, 4.24, 6.62], [1.28, 1.48, 6.61], [-7.16, 7.03, 6.61], [-5.63, 5.62, 8.52], [2.8, 2.83, 8.44], [-5.71, 8.43, 8.58], [-8.48, 5.63, 8.58], [-7.11, 7.03, 10.54], [0.03, 2.81, 10.57], [2.82, 5.61, 10.57], [1.3, 1.45, 10.56], [4.09, 4.26, 10.55], [1.29, 4.23, 10.56], [2.76, 2.82, 12.52], [-5.63, 5.6, 12.52], [-8.47, 5.64, 12.52], [-5.68, 8.44, 12.52], [1.32, 4.25, 14.48], [2.77, 5.59, 14.49], [-0.01, 2.79, 14.49], [4.11, 4.25, 14.49], [1.33, 1.46, 14.49], [-7.08, 7.04, 14.49], [-5.64, 5.62, 16.46], [2.77, 2.8, 16.46], [-5.69, 8.44, 16.46], [-8.47, 5.65, 16.46], [-7.08, 7.04, 18.43], [-0.01, 2.79, 18.43], [2.77, 5.59, 18.43], [1.33, 1.46, 18.43], [4.11, 4.25, 18.43], [1.32, 4.25, 18.44], [2.77, 2.81, 20.4], [-5.63, 5.6, 20.38], [-8.49, 5.67, 20.35], [-5.71, 8.46, 20.35], [1.34, 4.24, 22.51], [2.71, 5.61, 22.39], [-0.06, 2.82, 22.38], [4.09, 4.26, 22.48], [1.34, 1.49, 22.48], [-7.07, 7.03, 22.38], [-5.65, 5.63, 24.44], [-8.39, 8.34, 24.17], [-5.53, 8.36, 24.23], [-8.38, 5.48, 24.23], [-4.33, 4.21, 6.6], [-2.76, 5.62, 6.72], [-5.53, 2.83, 6.72], [-1.56, 4.24, 6.62], [1.25, 7.07, 6.61], [-1.54, 1.43, 6.61], [-0.01, 0.03, 8.52], [-2.79, 2.83, 8.44], [-0.09, 2.84, 8.58], [2.7, 5.63, 8.58], [-1.49, 1.44, 10.54], [-5.56, 2.81, 10.57], [-2.77, 5.61, 10.57], [1.27, 7.04, 10.56], [-1.5, 4.26, 10.55], [-4.3, 4.23, 10.56], [-2.83, 2.82, 12.52], [-0.01, 0.01, 12.52], [2.71, 5.64, 12.52], [-0.06, 2.85, 12.52], [-4.27, 4.25, 14.48], [-2.82, 5.59, 14.49], [-0.04, 8.39, 14.49], [-1.48, 4.25, 14.49], [1.3, 7.05, 14.49], [-1.46, 1.45, 14.49], [-0.02, 0.02, 16.46], [-2.82, 2.8, 16.46], [-0.07, 2.84, 16.46], [2.72, 5.65, 16.46], [-1.46, 1.45, 18.43], [-0.04, 8.39, 18.43], [-2.82, 5.59, 18.43], [1.3, 7.05, 18.43], [-1.48, 4.25, 18.43], [-4.27, 4.25, 18.44], [-2.85, 2.84, 20.39], [-5.63, 11.16, 20.4], [2.72, 5.62, 20.45], [-0.04, 2.85, 20.44], [-4.25, 4.22, 22.36], [-2.88, 5.64, 22.43], [-5.65, 2.85, 22.43], [-1.44, 4.25, 22.37], [1.3, 7.02, 22.37], [-1.44, 1.45, 22.43], [-5.62, 11.16, 24.32], [-2.85, 2.84, 24.1], [-0.24, 2.93, 24.47], [2.64, 5.83, 24.47], [-2.72, 8.27, 44.59], [-1.26, 6.82, 45.24], [0.65, 7.7, 44.22], [-6.41, 9.16, 43.49], [2.25, 6.11, 44.11], [-4.88, 7.64, 44.08], [1.08, 4.5, 43.01], [-8.41, 8.38, 42.9], [-4.32, 7.08, 41.77], [-2.71, 5.48, 41.87], [-3.68, 3.66, 40.74], [-5.11, 10.64, 40.68], [-2.05, 2.04, 40.71], [-3.48, 9.02, 40.78], [2.6, 5.77, 39.67], [-6.99, 9.73, 39.69], [-3.01, 8.57, 38.53], [-1.38, 6.94, 38.51], [0.48, 7.86, 37.45], [-6.52, 9.26, 37.47], [2.12, 6.25, 37.45], [-4.88, 7.65, 37.47], [1.21, 4.37, 36.39], [-8.38, 8.34, 36.41], [-4.4, 7.17, 35.25], [-2.77, 5.54, 35.23], [-3.69, 3.67, 34.17], [-5.13, 10.66, 34.19], [-2.06, 2.06, 34.17], [-3.49, 9.04, 34.19], [2.6, 5.77, 33.11], [-6.99, 9.73, 33.13], [-3.01, 8.57, 31.97], [-1.38, 6.94, 31.94], [0.51, 7.83, 30.97], [-6.48, 9.25, 30.94], [2.14, 6.23, 30.82], [-4.85, 7.63, 30.89], [1.26, 4.32, 29.75], [-8.35, 8.31, 29.94], [-4.44, 7.25, 28.62], [-2.78, 5.55, 28.72], [-3.53, 3.52, 28.15], [-4.98, 10.51, 27.72], [-2.05, 2.04, 27.41], [-3.36, 8.91, 27.43], [2.74, 5.62, 26.37], [-6.93, 9.63, 26.8], [-5.5, 5.47, 44.59], [-4.05, 4.03, 45.24], [-2.13, 4.91, 44.22], [-9.19, 6.37, 43.49], [-0.53, 3.31, 44.11], [-7.66, 4.84, 44.08], [-1.7, 1.7, 43.01], [-5.63, 11.17, 42.9], [-7.1, 4.28, 41.77], [0.07, 8.27, 41.87], [-0.9, 6.46, 40.74], [-7.89, 7.85, 40.68], [0.74, 4.84, 40.71], [-6.26, 6.23, 40.78], [-0.18, 2.97, 39.67], [-9.77, 6.94, 39.69], [-5.79, 5.77, 38.53], [-4.17, 4.14, 38.51], [-2.3, 5.07, 37.45], [-9.3, 6.47, 37.47], [-0.67, 3.45, 37.45], [-7.66, 4.85, 37.47], [-1.58, 1.58, 36.39], [-5.6, 11.13, 36.41], [-7.18, 4.37, 35.25], [0.01, 8.33, 35.23], [-0.91, 6.46, 34.17], [-7.91, 7.86, 34.19], [0.72, 4.85, 34.17], [-6.27, 6.25, 34.19], [-0.18, 2.97, 33.11], [-9.77, 6.94, 33.13], [-5.79, 5.77, 31.97], [-4.17, 4.14, 31.94], [-2.27, 5.03, 30.97], [-9.28, 6.44, 30.94], [-0.65, 3.42, 30.82], [-7.64, 4.82, 30.89], [-1.53, 1.52, 29.73], [-5.56, 11.1, 29.89], [-7.27, 4.41, 28.62], [-0.0, 8.35, 28.72], [-0.74, 6.31, 28.17], [-7.77, 7.72, 27.79], [0.75, 4.83, 27.44], [-6.15, 6.12, 27.58], [-0.04, 2.82, 26.37], [-9.67, 6.88, 26.8]], "relaxed_positions_A": [[-4.35, 9.8, 6.6], [-8.35, 5.62, 6.72], [-5.56, 8.42, 6.72], [-7.15, 4.24, 6.62], [-4.34, 7.07, 6.61], [-1.57, 7.03, 6.61], [-0.04, 5.62, 8.52], [-2.82, 8.42, 8.44], [-5.68, 2.84, 8.58], [-2.89, 5.63, 8.58], [-1.52, 7.03, 10.54], [-5.59, 8.4, 10.57], [-8.37, 5.61, 10.57], [-4.32, 7.04, 10.56], [-7.09, 4.26, 10.55], [-4.33, 9.82, 10.56], [-2.86, 8.41, 12.52], [-0.04, 5.6, 12.52], [-2.88, 5.64, 12.52], [-5.66, 2.85, 12.52], [-4.3, 9.84, 14.48], [-8.41, 5.59, 14.49], [-5.63, 8.39, 14.49], [-7.07, 4.25, 14.49], [-4.29, 7.05, 14.49], [-1.49, 7.04, 14.49], [-0.05, 5.62, 16.46], [-2.85, 8.39, 16.46], [-5.66, 2.84, 16.46], [-2.87, 5.65, 16.46], [-1.49, 7.04, 18.43], [-5.63, 8.39, 18.43], [-8.41, 5.59, 18.43], [-4.29, 7.05, 18.43], [-7.07, 4.25, 18.43], [-4.3, 9.84, 18.44], [-2.86, 8.41, 20.37], [-0.11, 5.67, 20.39], [-2.85, 5.62, 20.37], [-5.64, 2.82, 20.37], [-4.3, 9.84, 22.32], [-8.41, 5.59, 22.42], [-5.63, 8.38, 22.42], [-7.02, 4.24, 22.31], [-4.28, 7.0, 22.31], [-1.48, 7.04, 22.38], [-0.12, 5.69, 24.32], [-2.9, 8.44, 24.2], [-5.66, 2.86, 24.3], [-2.88, 5.65, 24.3], [1.27, 4.21, 6.6], [2.83, 5.62, 6.72], [0.06, 2.83, 6.72], [4.03, 4.24, 6.62], [1.28, 1.48, 6.61], [-7.16, 7.03, 6.61], [-5.63, 5.62, 8.52], [2.8, 2.83, 8.44], [-5.71, 8.43, 8.58], [-8.48, 5.63, 8.58], [-7.11, 7.03, 10.54], [0.03, 2.81, 10.57], [2.82, 5.61, 10.57], [1.3, 1.45, 10.56], [4.09, 4.26, 10.55], [1.29, 4.23, 10.56], [2.76, 2.82, 12.52], [-5.63, 5.6, 12.52], [-8.47, 5.64, 12.52], [-5.68, 8.44, 12.52], [1.32, 4.25, 14.48], [2.77, 5.59, 14.49], [-0.01, 2.79, 14.49], [4.11, 4.25, 14.49], [1.33, 1.46, 14.49], [-7.08, 7.04, 14.49], [-5.64, 5.62, 16.46], [2.77, 2.8, 16.46], [-5.69, 8.44, 16.46], [-8.47, 5.65, 16.46], [-7.08, 7.04, 18.43], [-0.01, 2.79, 18.43], [2.77, 5.59, 18.43], [1.33, 1.46, 18.43], [4.11, 4.25, 18.43], [1.32, 4.25, 18.44], [2.77, 2.81, 20.4], [-5.63, 5.6, 20.37], [-8.49, 5.66, 20.36], [-5.71, 8.47, 20.36], [1.34, 4.23, 22.52], [2.73, 5.62, 22.37], [-0.05, 2.83, 22.37], [4.09, 4.25, 22.48], [1.33, 1.49, 22.48], [-7.07, 7.03, 22.38], [-5.65, 5.62, 24.43], [-8.39, 8.34, 24.17], [-5.55, 8.37, 24.24], [-8.39, 5.5, 24.24], [-4.33, 4.21, 6.6], [-2.76, 5.62, 6.72], [-5.53, 2.83, 6.72], [-1.56, 4.24, 6.62], [1.25, 7.07, 6.61], [-1.54, 1.43, 6.61], [-0.01, 0.03, 8.52], [-2.79, 2.83, 8.44], [-0.09, 2.84, 8.58], [2.7, 5.63, 8.58], [-1.49, 1.44, 10.54], [-5.56, 2.81, 10.57], [-2.77, 5.61, 10.57], [1.27, 7.04, 10.56], [-1.5, 4.26, 10.55], [-4.3, 4.23, 10.56], [-2.83, 2.82, 12.52], [-0.01, 0.01, 12.52], [2.71, 5.64, 12.52], [-0.06, 2.85, 12.52], [-4.27, 4.25, 14.48], [-2.82, 5.59, 14.49], [-0.04, 8.39, 14.49], [-1.48, 4.25, 14.49], [1.3, 7.05, 14.49], [-1.46, 1.45, 14.49], [-0.02, 0.02, 16.46], [-2.82, 2.8, 16.46], [-0.07, 2.84, 16.46], [2.72, 5.65, 16.46], [-1.46, 1.45, 18.43], [-0.04, 8.39, 18.43], [-2.82, 5.59, 18.43], [1.3, 7.05, 18.43], [-1.48, 4.25, 18.43], [-4.27, 4.25, 18.44], [-2.86, 2.84, 20.38], [-5.62, 11.15, 20.39], [2.72, 5.62, 20.46], [-0.04, 2.84, 20.46], [-4.25, 4.23, 22.37], [-2.88, 5.64, 22.43], [-5.65, 2.85, 22.43], [-1.44, 4.25, 22.38], [1.31, 7.01, 22.38], [-1.45, 1.44, 22.44], [-5.62, 11.16, 24.32], [-2.85, 2.84, 24.1], [-0.24, 2.92, 24.51], [2.64, 5.82, 24.51], [-2.71, 8.26, 44.63], [-1.25, 6.81, 45.28], [0.66, 7.69, 44.26], [-6.4, 9.15, 43.54], [2.26, 6.1, 44.15], [-4.87, 7.63, 44.12], [1.09, 4.48, 43.05], [-8.4, 8.36, 42.94], [-4.31, 7.07, 41.82], [-2.7, 5.47, 41.92], [-3.67, 3.65, 40.79], [-5.1, 10.63, 40.72], [-2.04, 2.03, 40.76], [-3.47, 9.01, 40.82], [2.61, 5.76, 39.72], [-6.98, 9.72, 39.74], [-3.0, 8.55, 38.58], [-1.37, 6.93, 38.56], [0.49, 7.85, 37.5], [-6.51, 9.25, 37.52], [2.13, 6.24, 37.5], [-4.87, 7.64, 37.51], [1.22, 4.36, 36.44], [-8.37, 8.32, 36.46], [-4.39, 7.16, 35.29], [-2.77, 5.53, 35.27], [-3.68, 3.66, 34.21], [-5.12, 10.65, 34.23], [-2.05, 2.04, 34.22], [-3.48, 9.03, 34.23], [2.61, 5.76, 33.15], [-6.98, 9.72, 33.17], [-3.0, 8.55, 32.01], [-1.37, 6.93, 31.99], [0.52, 7.83, 31.0], [-6.48, 9.24, 30.97], [2.15, 6.22, 30.87], [-4.85, 7.62, 30.95], [1.27, 4.31, 29.78], [-8.34, 8.3, 29.99], [-4.45, 7.25, 28.67], [-2.78, 5.55, 28.76], [-3.55, 3.53, 28.14], [-4.97, 10.51, 27.75], [-2.05, 2.04, 27.46], [-3.35, 8.9, 27.49], [2.74, 5.63, 26.39], [-6.93, 9.64, 26.85], [-5.49, 5.46, 44.63], [-4.04, 4.02, 45.28], [-2.13, 4.9, 44.26], [-9.18, 6.36, 43.54], [-0.52, 3.3, 44.15], [-7.65, 4.83, 44.12], [-1.69, 1.69, 43.05], [-5.62, 11.16, 42.94], [-7.09, 4.27, 41.82], [0.08, 8.26, 41.92], [-0.89, 6.45, 40.79], [-7.88, 7.83, 40.72], [0.75, 4.83, 40.76], [-6.25, 6.22, 40.82], [-0.18, 2.96, 39.72], [-9.76, 6.93, 39.74], [-5.78, 5.76, 38.58], [-4.16, 4.13, 38.56], [-2.29, 5.06, 37.5], [-9.29, 6.45, 37.52], [-0.66, 3.44, 37.5], [-7.65, 4.84, 37.51], [-1.57, 1.57, 36.44], [-5.59, 11.12, 36.46], [-7.17, 4.36, 35.29], [0.02, 8.32, 35.27], [-0.9, 6.45, 34.21], [-7.9, 7.85, 34.23], [0.73, 4.84, 34.22], [-6.26, 6.24, 34.23], [-0.18, 2.96, 33.15], [-9.76, 6.93, 33.17], [-5.78, 5.76, 32.01], [-4.16, 4.13, 31.99], [-2.26, 5.03, 31.0], [-9.27, 6.43, 30.97], [-0.64, 3.41, 30.87], [-7.64, 4.81, 30.95], [-1.52, 1.51, 29.76], [-5.55, 11.09, 29.94], [-7.27, 4.41, 28.67], [-0.01, 8.34, 28.76], [-0.75, 6.31, 28.16], [-7.76, 7.72, 27.81], [0.75, 4.82, 27.49], [-6.15, 6.12, 27.63], [-0.05, 2.83, 26.39], [-9.67, 6.88, 26.85]], "largest_force_eV_per_A": 0.057}, "run_times": ["structure search with the learned potential PET-MAD and D3 (246 atoms): 409 s on 16 vCPUs (AMD EPYC).", "r²SCAN+rVV10 potentials and edges of a bulk crystal in our DFT code, 2 runs (8 to 10 atoms): 7 to 10 s each on 16 vCPUs (AMD EPYC).", "HSE06 band edges of a bulk crystal in our DFT code, 2 runs (8 to 10 atoms): 11 to 20 s each on 16 vCPUs (AMD EPYC, Intel Xeon).", "r²SCAN+rVV10 relaxation of a slab in our DFT code, 5 runs (96 to 246 atoms): 86 to 2,055 s each on 16 vCPUs (Intel Xeon).", "r²SCAN+rVV10 single point of a slab in our DFT code, 5 runs (96 to 246 atoms): 76 to 752 s each on 16 vCPUs (Intel Xeon)."]}